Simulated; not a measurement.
{"series": "Adsorption of the hydrides of C, N, O and F on fluorinated bixbyite In₂O₃(111), with 10.1 F per nm²", "what_changes": "the element", "about": "These values are gathered from the members' own records, and the series may have further members that aren't given here. A pair of members is compared in the methods that have both. The methods disagree on it if two put it in opposite orders, each by more than any stated margin, and it's otherwise too close to tell if one is within that margin. Signs are counted likewise. A percentage is null where the mean size is within the margin. Agreement between methods doesn't show that they're right.", "quantities": [{"quantity": "adsorption energy, in eV", "methods_and_checks": ["Plane-wave PAW DFT, with one adsorbate in a periodic slab's cell. A learned potential proposed the poses, r²SCAN+rVV10 relaxed the best, and the other functionals took its lowest structure, which they relaxed again on metals and left as it was elsewhere, so another form may be lower in them. Each value is for the lowest structure found in which the adsorbate stays whole, counted from the clean slab and the free adsorbate, and is negative for binding. A member that reacted in every start, or in effect in its lowest structure, is missing. Reactions weren't searched for and no barrier was calculated, so a member with no remark on a lower product may be only metastable too. Members can also differ in their cell, as each one's coverage shows, and unlike surfaces in their slab's thickness and in how fully they're ended."], "members": [{"member": "CH4", "note": "0.6 per nm²; no bond to the surface; its class is unchecked against measurements", "r²SCAN+rVV10": -0.31, "rev-vdW-DF2": -0.2, "RPBE-D3": -0.16, "HSE06-D3": -0.27, "ωB97M-V": -0.3}, {"member": "NH3", "note": "0.6 per nm²; N bonded to the surface's In at 2.20 Å, hydrogen-bonded, with 1 In–O bond of the slab opened; its class is unchecked against measurements", "r²SCAN+rVV10": -1.79, "rev-vdW-DF2": -1.63, "RPBE-D3": -1.5, "HSE06-D3": -1.77, "ωB97M-V": -1.82}, {"member": "H2O", "note": "0.6 per nm²; O bonded to the surface's In at 2.18 Å, hydrogen-bonded, with 1 In–O bond of the slab opened; its class is unchecked against measurements", "r²SCAN+rVV10": -1.42, "rev-vdW-DF2": -1.21, "RPBE-D3": -1.05, "HSE06-D3": -1.33, "ωB97M-V": -1.41}, {"member": "HF", "note": "0.6 per nm²; F bonded to the surface's In at 2.16 Å, hydrogen-bonded; its class is unchecked against measurements", "r²SCAN+rVV10": -1.19, "rev-vdW-DF2": -0.97, "RPBE-D3": -0.77, "HSE06-D3": -1.03, "ωB97M-V": -1.12}], "agreement": {"margin": 0.05, "all methods": {"on_each_member's_sign": {"agree": 4, "disagree": 0}, "on_each_pair's_order": {"agree": 6, "disagree": 0}}, "rev-vdW-DF2 against r²SCAN+rVV10": {"on_each_member's_sign": {"agree": 4, "disagree": 0}, "on_each_pair's_order": {"agree": 6, "disagree": 0}, "mean_difference": 0.175, "mean_absolute_difference_as_percent_of_the_mean_size": 14.9, "mean_absolute_difference_in_changes_between_members_as_percent_of_their_mean_size": 8.1}, "RPBE-D3 against r²SCAN+rVV10": {"on_each_member's_sign": {"agree": 4, "disagree": 0}, "on_each_pair's_order": {"agree": 6, "disagree": 0}, "mean_difference": 0.307, "mean_absolute_difference_as_percent_of_the_mean_size": 26.1, "mean_absolute_difference_in_changes_between_members_as_percent_of_their_mean_size": 19.1}, "HSE06-D3 against r²SCAN+rVV10": {"on_each_member's_sign": {"agree": 4, "disagree": 0}, "on_each_pair's_order": {"agree": 6, "disagree": 0}, "mean_difference": 0.0775, "mean_absolute_difference_as_percent_of_the_mean_size": 6.6, "mean_absolute_difference_in_changes_between_members_as_percent_of_their_mean_size": 10.1}, "ωB97M-V against r²SCAN+rVV10": {"on_each_member's_sign": {"agree": 4, "disagree": 0}, "on_each_pair's_order": {"agree": 6, "disagree": 0}, "mean_difference": 0.015, "mean_absolute_difference_as_percent_of_the_mean_size": 2.5, "mean_absolute_difference_in_changes_between_members_as_percent_of_their_mean_size": 6.4}}}]}